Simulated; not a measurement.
{"formula": "Y2Pt9Al16", "space_group": "Immm", "property": "orbital make-up of the electronic states", "method": {"name": "r²SCAN, with Löwdin's projections of the states", "program": "our DFT code", "known_error": "In our tests on 61 crystals, our DFT code and VASP agreed within 0.05 eV on a centre and 1 point on a share nine times in ten, but another choice of orbitals often changes a share by 10 to 60% of itself, and typically moves a centre by 0.1 eV, or by 0.3 for an early metal's d and 0.7 for a metal's p."}, "notes": ["Our DFT code projects the states on free atoms' orbitals, made orthogonal by Löwdin's method, and our own script averages over energy, so counts and shares are approximate.", "A shell's centre is the mean energy of the middle 80% of its filled states, over all its element's atoms, and its marks are the means around their 10% and 90% points. Its count includes its share of the bonds, so a formally empty shell has one too.", "Energies are from the Fermi level, and states are counted down to −12 eV, or −17 for Y 4d and Al 3p. A shell may have gaps between its marks, so its centre is a mean and needn't be a level. Weight in a distant band can pull a mark far out, and the centre too.", "Densities of states are of both spins, and are converged to about 5%, except beside narrow peaks and in dips. Those at the Fermi level are averaged over about 0.1 eV, so beside a steep edge they take in its tail.", "The rest of the states lies in shells that aren't named, such as most elements' outer s, or in no orbital, as between the atoms. Most metals' empty p shells aren't projected on, so their neighbours' counts and shares take in part of that weight.", "The d shell of Y is wide enough to take in part of the neighbours' states, so its weight in the filled states and at the Fermi level can be too high.", "These states are calculated without spin–orbit coupling, which would split Pt 5d."], "values": {"filled_shells": {"Y 4d": {"electrons_per_atom": 2.0, "centre_eV": -2.54, "lower_mark_eV": -6.5, "upper_mark_eV": -0.4}, "Pt 5d": {"electrons_per_atom": 9.0, "centre_eV": -4.49, "lower_mark_eV": -6.2, "upper_mark_eV": -2.7}, "Al 3p": {"electrons_per_atom": 2.2, "centre_eV": -4.21, "lower_mark_eV": -8.4, "upper_mark_eV": -0.8}}, "states_at_the_fermi_level_per_eV_per_atom": 0.23, "mean_states_per_eV_per_atom_in_ranges_from_the_fermi_level": {"−1.5 to 0 eV": 0.36, "−0.3 to 0 eV": 0.28, "0 to 0.3 eV": 0.24, "0 to 1.5 eV": 0.22}, "shares_at_the_fermi_level_percent": {"Al 3p": 50, "Pt 5d": 17, "Y 4d": 14, "the rest": 19}, "states_at_the_fermi_level_per_eV_per_atom_of_its_element": {"Y 4d": 0.45, "Pt 5d": 0.12, "Al 3p": 0.2}}, "structure": {"cell": {"a": 4.119, "b": 11.932, "c": 18.186}, "sites": [["Y", "4i", 0, 0, 0.2283], ["Pt", "2a", 0, 0, 0], ["Pt", "4h", 0, 0.2489, 0.5], ["Pt", "4j", 0.5, 0, 0.3738], ["Pt", "8l", 0, 0.3162, 0.3399], ["Al", "4g", 0, 0.3864, 0], ["Al", "4j", 0.5, 0, 0.0881], ["Al", "8l", 0, 0.1191, 0.3913], ["Al", "8l", 0, 0.1704, 0.0799], ["Al", "8l", 0, 0.3088, 0.2044]], "relaxed_in": "r²SCAN", "starting_structure": "a guess, made by putting other elements into another crystal's structure, and relaxing or resizing it with learned potentials"}, "ground_state": {"method": "r²SCAN", "program": "our DFT code", "energy_above_hull_meV_per_atom": 12, "magnetic_order": "none"}, "notes_on_the_results": {"notes": ["Within 1.5 eV of the Fermi level the density of states, per eV and atom and averaged over about 0.1 eV, is highest (0.43) at −1.45 eV. Within 1.5 eV of the Fermi level it is lowest (0.15) at +1.40 eV."]}, "run_times": {"this_property": ["Our DFT code, r²SCAN single point with density of states (27 atoms, 9×9×9 k-mesh, 17×17×17 k-mesh for the density of states): 6.0 min on 16 vCPUs (AMD EPYC)."]}}